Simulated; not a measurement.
{"formula": "Sr3NiAs2", "space_group": "Pnma", "property": "Bader charges", "method": {"name": "r²SCAN+rVV10, with Bader's analysis of the density", "program": "our DFT code", "known_error": "In our tests on over 100 crystals, our DFT code's and VASP's mean charges of an element differed by 0.01 e in the median, and by about 0.3 e at most, in perchlorates, where our DFT code's match a calculation with all the electrons."}, "notes": ["Sites are numbered by element in the order of the structure's list, and are given only where an element's atoms differ by 0.05 e or more.", "A Bader charge is not an oxidation state: in a salt it's usually smaller, and in an alloy it also counts how the atoms share the space.", "Our own script averages the atoms' charges, and gives any maximum of the density on a bond between two like atoms of a non-metal or metalloid to those atoms.", "Electrons between the atoms, as in an electride, count as an atom's unless the density has a maximum there."], "caution": "The crystal's structure or ground state is in some doubt; see the notes after the results.", "structure": {"cell": {"a": 11.997, "b": 4.366, "c": 12.086}, "sites": [["Sr", "4c", 0.0593, 0.25, 0.1241], ["Sr", "4c", 0.2125, 0.25, 0.8029], ["Sr", "4c", 0.3817, 0.25, 0.0537], ["Ni", "4c", 0.1269, 0.25, 0.363], ["As", "4c", 0.2995, 0.25, 0.4851], ["As", "4c", 0.4694, 0.25, 0.8151]], "relaxed_in": "r²SCAN+rVV10", "starting_structure": "a guess, made by putting other elements into a known structure and scaling its cell"}, "values": {"mean_charges_e": {"Sr": 1.32, "Ni": -0.5, "As": -1.73}, "charges_of_unlike_sites_e": {"Sr1": 1.34, "Sr2": 1.29, "Sr3": 1.32, "As1": -1.84, "As2": -1.61}, "mean_basin_volumes_Å3": {"Sr": 20.9, "Ni": 20.3, "As": 37.6}}, "ground_state": {"method": "r²SCAN+rVV10", "program": "our DFT code", "energy_above_hull_meV_per_atom": 120, "magnetic_order": "none"}, "notes_on_the_results": {"notes": ["The remaining notes are on the crystal's structure and ground state.", "The ground state's bands, in r²SCAN+rVV10, touch or overlap only slightly, and that functional can close a real gap."]}, "run_times": {"this_property": ["Our DFT code, r²SCAN+rVV10 single point with Bader charges (24 atoms, 144 k-points): 69 s on 16 vCPUs (Intel Xeon)."]}}